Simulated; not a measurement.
{"material": "Cmcm InBr(010) on P-42₁m BaS₃(001)", "family": "junctions of semiconductors and insulators", "design": {"substrate": "BaS3", "film": "InBr", "fit": 1}, "method": "One abrupt interface between two stoichiometric slabs in vacuum, at 0 K, with the film strained to the substrate. Indices are on the axes of each space group's standard setting. Each crystal was relaxed beforehand in r²SCAN+rVV10 in VASP. The learned potential PET-MAD ranked its faces and endings, and with D3 chose the arrangement, and but for magnetic metals and some other magnets set the film's thinning and inner displacements and each slab's far face, which DFT holds as they are. r²SCAN+rVV10 in our DFT code (PAW, 480 eV, dipole correction) relaxed up to 6 Å on each side of the interface, and the same atoms of each slab alone, for up to three pairs of endings. The values are those of the pair with the highest work of separation less the cost of its two cuts, which is the potential's less what the bare slabs gain in DFT. Band edges are those of the unstrained bulk crystals in HSE06, plus any spin–orbit shift from r²SCAN in VASP, lined up by the atoms' potentials in each slab's middle, and followed to the interface along any field there.", "check_against_measurements": {"summary": "The valence offsets were compared with published measurements on 103 pairs, whatever face was measured, and the conduction offsets on 40, many of them derived from measured gaps. They were 0.91 and 0.93 eV off (root mean square). Half of the valence offsets were within 0.38 eV, but 19 missed by over 1 eV, and the worst by 3.9 eV. Sorted afterwards, those with a face that is said to be made neutral by a partly filled plane, or with a warning of a field, did no better than predicting no change, and those with a gap of over 6 eV were about 1.2 eV off. The work and the dipole are unchecked. About a fifth of the library was added after this comparison: most of its magnets, ordered alloys and semimetals, every crystal of over 24 atoms, and those with Pr, Nd or a noble gas.", "properties": {"valence offset": {"bar": "missed, with a mean error in a change of 0.92 eV, against a bar of 0.35 and 1.76 for predicting no change", "least_change_taken_as_resolved": "0.95 eV"}, "conduction offset": {"bar": "missed, with a mean error in a change of 0.70 eV, against a bar of 0.35 and 1.42 for predicting no change", "least_change_taken_as_resolved": "0.95 eV"}}}, "known_limit": "Our DFT code often warns that a k-mesh, which is shifted off Γ, lacks the crystal's symmetry. For 107 bulk crystals with that warning, the HSE06 gaps were within 0.1 eV of VASP's. Its effect on the slabs is untested.", "warnings": ["Nothing tests how far the two crystals would react in time, or whether this interface could be grown. Other faces, endings or oxygen contents can give very different values."], "caution": "Some of these results are doubtful; see the notes after them.", "substrate": {"formula": "BaS3", "space_group": "P-42_1m", "lattice_lengths_A": [6.869, 6.869, 4.164], "face": "(001)", "cells_in_the_ending": 1, "outer_planes_before_relaxing": "S₂, S at 1.1 Å, Ba₂ at 2.0 Å, S at 2.9 Å (the cut goes through a plane of S₄, and leaves it partly filled, with S₂)", "on_the_relaxed_bare_face": "each element's outermost atom lies at a depth of 0.0 Å for S and 1.8 Å for Ba", "hse06_gap_eV": 2.45, "r2scan_rvv10_gap_without_spin_orbit_coupling_eV": 1.77, "spin_orbit_coupling_included": true, "bare_ionisation_energy_eV": 6.48, "bare_electron_affinity_eV": 4.03}, "film": {"formula": "InBr", "space_group": "Cmcm", "lattice_lengths_A": [4.499, 12.216, 4.54], "face": "(010)", "cells_in_the_ending": 1, "outer_planes_before_relaxing": "In, Br at 0.6 Å, Br at 3.0 Å", "on_the_relaxed_bare_face": "each element's outermost atom lies at a depth of 0.0 Å for In and 0.8 Å for Br", "note": "The lattice lengths are the unstrained crystal's, and the bare levels the strained film's.", "hse06_gap_eV": 1.31, "r2scan_rvv10_gap_without_spin_orbit_coupling_eV": 1.1, "spin_orbit_coupling_included": true, "bare_ionisation_energy_eV": 4.41, "bare_electron_affinity_eV": 3.11}, "fit": "5 cells of InBr(010) on 2 of BaS₃(001), with [10-2] along [110], in 94.4 Å² and 160 atoms; the film is strained by −3.4% and −4.3% in the plane and +3.7% along its normal", "values": {"valence_offset_eV": 1.95, "conduction_offset_eV": 0.8, "work_of_separation_J_per_m2": 0.26, "shortest_distance_across_A": 3.1, "interface_dipole_eV": -0.12, "alignment": "staggered (type II), with the lower conduction edge in BaS₃ and the higher valence edge in InBr"}, "standard_errors": {}, "definitions": {"valence_offset_eV": "The film's valence edge less the substrate's.", "conduction_offset_eV": "The film's conduction edge less the substrate's.", "work_of_separation_J_per_m2": "The energy to part the interface into two relaxed slabs, with the film still strained.", "shortest_distance_across_A": "The shortest distance between an atom of the substrate and one of the film.", "interface_dipole_eV": "How far joining raises the film's levels against the substrate's, from where a common vacuum level puts them."}, "search": ["the learned potential PET-MAD, with D3's dispersion, relaxed 32 placings, and has a work of separation of 0.31 J/m² for this one", "BaS₃ ends, before relaxing and in one cell of its face, in S₂, S at 1.1 Å, Ba₂ at 2.0 Å, S at 2.9 Å (the cut goes through a plane of S₄, and leaves it partly filled, with S₂)", "InBr ends, before relaxing and in one cell of its face, in In, Br at 0.6 Å, Br at 3.0 Å"], "other_endings": [], "bonding": "shortest distance across 3.10 Å (In–S, the film's atom first); contacts within 1.17 times their covalent radii and 0.7 Å of both atoms' shortest: none", "structure": {"cell_A": [[6.869, 6.869, 0.0], [-6.869, 6.869, 0.0], [0.0, 0.0, 60.48]], "symbols": "S S S Ba Ba S S S S S S Ba Ba S S S S S S Ba Ba S S S S S S Ba Ba S S S S S S Ba Ba S S S S S S Ba Ba S S S S S S Ba Ba S S S S S S Ba Ba S S S S S S Ba Ba S S S S S S Ba Ba S S S In Br Br In In Br Br In In Br Br In In Br Br In In Br Br In In Br Br In In Br Br In In Br Br In In Br Br In In Br Br In In Br Br In In Br Br In In Br Br In In Br Br In In Br Br In In Br Br In In Br Br In In Br Br In In Br Br In In Br Br In", "substrate_atoms": 80, "positions_from_the_learned_potential_A": [[1.2, 4.65, 7.31], [-1.22, 9.1, 7.3], [-0.01, 3.44, 8.47], [-0.0, 0.01, 9.16], [3.43, 3.44, 9.16], [-3.43, 6.87, 10.03], [-4.67, 8.11, 11.13], [4.67, 5.63, 11.13], [1.24, 4.68, 11.39], [-1.25, 9.06, 11.4], [-0.0, 3.43, 12.51], [0.0, 0.0, 13.37], [3.43, 3.43, 13.37], [-3.43, 6.87, 14.24], [-4.67, 8.1, 15.36], [4.67, 5.64, 15.36], [1.23, 4.67, 15.55], [-1.23, 9.07, 15.55], [0.0, 3.43, 16.67], [0.0, 0.0, 17.54], [3.43, 3.43, 17.54], [-3.43, 6.87, 18.4], [-4.67, 8.1, 19.52], [4.67, 5.64, 19.52], [1.23, 4.67, 19.71], [-1.23, 9.07, 19.71], [0.0, 3.43, 20.84], [0.0, 0.0, 21.7], [3.43, 3.43, 21.7], [-3.43, 6.87, 22.58], [-4.68, 8.1, 23.72], [4.67, 5.62, 23.71], [1.24, 4.66, 23.98], [-1.25, 9.06, 23.96], [-0.0, 3.42, 25.07], [6.86, 6.86, 25.9], [-3.44, 10.28, 25.89], [-3.39, 6.85, 26.58], [-4.64, 8.05, 27.82], [4.63, 5.65, 27.82], [1.2, 11.52, 7.31], [-1.22, 2.23, 7.3], [-0.01, 10.31, 8.47], [-0.0, 6.88, 9.16], [-3.44, 3.44, 9.16], [3.44, 6.87, 10.03], [2.2, 8.11, 11.13], [-2.19, 5.63, 11.13], [1.24, 11.54, 11.39], [-1.25, 2.19, 11.4], [-0.0, 10.3, 12.51], [0.0, 6.87, 13.37], [3.43, 10.3, 13.37], [3.43, 6.87, 14.24], [2.2, 8.1, 15.36], [-2.2, 5.64, 15.36], [1.23, 11.53, 15.55], [-1.23, 2.2, 15.55], [0.0, 10.3, 16.67], [0.0, 6.87, 17.54], [3.43, 10.3, 17.54], [3.43, 6.87, 18.4], [2.2, 8.1, 19.52], [-2.2, 5.64, 19.52], [1.23, 11.53, 19.71], [-1.23, 2.2, 19.71], [0.0, 10.3, 20.84], [0.0, 6.87, 21.7], [3.43, 10.3, 21.7], [3.44, 6.86, 22.58], [2.19, 8.11, 23.7], [-2.18, 5.62, 23.69], [1.22, 11.55, 23.97], [-1.24, 2.17, 23.96], [-0.01, 10.3, 25.07], [0.0, 6.87, 25.86], [-3.43, 3.43, 25.83], [3.4, 6.86, 26.58], [2.22, 8.13, 27.74], [-2.2, 5.6, 27.75], [-1.48, 9.56, 53.18], [1.26, 10.94, 52.41], [2.64, 8.2, 50.12], [1.27, 10.94, 49.38], [0.58, 8.88, 46.79], [3.33, 10.26, 46.08], [0.58, 8.88, 43.73], [3.33, 10.25, 43.02], [-1.48, 9.57, 40.46], [1.27, 10.94, 39.74], [2.64, 8.2, 37.4], [1.27, 10.94, 36.69], [0.61, 8.87, 34.07], [3.34, 10.26, 33.5], [0.63, 8.87, 31.12], [3.36, 10.26, 30.3], [-2.86, 5.44, 53.18], [-0.11, 6.82, 52.41], [1.27, 4.08, 50.12], [-0.1, 6.82, 49.38], [-0.8, 4.76, 46.79], [1.95, 6.13, 46.08], [-0.79, 4.76, 43.73], [1.95, 6.13, 43.02], [-2.86, 5.44, 40.46], [-0.11, 6.82, 39.74], [1.27, 4.08, 37.4], [-0.11, 6.82, 36.69], [-0.77, 4.77, 34.07], [1.98, 6.14, 33.52], [-0.79, 4.77, 31.14], [2.05, 6.19, 30.24], [2.64, 8.19, 53.18], [-1.48, 2.7, 52.41], [6.76, 6.82, 50.12], [-1.48, 2.7, 49.38], [4.7, 7.51, 46.79], [0.58, 2.01, 46.08], [4.7, 7.51, 43.73], [0.58, 2.01, 43.02], [2.64, 8.19, 40.46], [-1.48, 2.7, 39.74], [6.76, 6.82, 37.4], [-1.48, 2.7, 36.69], [4.72, 7.51, 34.09], [0.6, 2.02, 33.44], [4.74, 7.51, 31.15], [0.71, 2.01, 30.29], [1.27, 4.07, 53.18], [4.01, 5.45, 52.41], [-1.48, 9.57, 50.12], [4.02, 5.45, 49.38], [3.33, 3.38, 46.79], [-0.79, 11.63, 46.08], [3.33, 3.39, 43.73], [-0.79, 11.63, 43.02], [1.27, 4.07, 40.46], [4.01, 5.45, 39.74], [-1.48, 9.57, 37.4], [4.02, 5.45, 36.69], [3.34, 3.39, 34.11], [-0.8, 11.62, 33.44], [3.33, 3.39, 31.16], [-0.88, 11.62, 30.32], [6.76, 6.81, 53.18], [-4.23, 8.2, 52.41], [-2.85, 5.45, 50.12], [-4.22, 8.19, 49.38], [-4.92, 6.13, 46.79], [-2.17, 7.51, 46.08], [-4.92, 6.14, 43.73], [-2.17, 7.51, 43.02], [6.76, 6.82, 40.46], [-4.23, 8.2, 39.74], [-2.85, 5.45, 37.4], [-4.23, 8.19, 36.69], [-4.9, 6.14, 34.1], [-2.17, 7.5, 33.54], [-4.94, 6.15, 31.15], [-2.21, 7.45, 30.28]], "relaxed_positions_A": [[1.2, 4.65, 7.31], [-1.22, 9.1, 7.3], [-0.01, 3.44, 8.47], [-0.0, 0.01, 9.16], [3.43, 3.44, 9.16], [-3.43, 6.87, 10.03], [-4.67, 8.11, 11.13], [4.67, 5.63, 11.13], [1.24, 4.68, 11.39], [-1.25, 9.06, 11.4], [-0.0, 3.43, 12.51], [0.0, 0.0, 13.37], [3.43, 3.43, 13.37], [-3.43, 6.87, 14.24], [-4.67, 8.1, 15.36], [4.67, 5.64, 15.36], [1.23, 4.67, 15.55], [-1.23, 9.07, 15.55], [0.0, 3.43, 16.67], [0.0, 0.0, 17.54], [3.43, 3.43, 17.54], [-3.43, 6.87, 18.4], [-4.67, 8.1, 19.52], [4.67, 5.64, 19.52], [1.23, 4.67, 19.71], [-1.23, 9.07, 19.71], [0.0, 3.43, 20.84], [0.0, 0.0, 21.7], [3.43, 3.43, 21.7], [-3.43, 6.87, 22.53], [-4.66, 8.1, 23.67], [4.66, 5.63, 23.67], [1.25, 4.66, 23.96], [-1.25, 9.08, 23.96], [0.01, 3.42, 25.06], [6.86, 6.86, 25.95], [-3.44, 10.29, 25.97], [-3.36, 6.82, 26.53], [-4.62, 8.01, 27.77], [4.62, 5.7, 27.77], [1.2, 11.52, 7.31], [-1.22, 2.23, 7.3], [-0.01, 10.31, 8.47], [-0.0, 6.88, 9.16], [-3.44, 3.44, 9.16], [3.44, 6.87, 10.03], [2.2, 8.11, 11.13], [-2.19, 5.63, 11.13], [1.24, 11.54, 11.39], [-1.25, 2.19, 11.4], [-0.0, 10.3, 12.51], [0.0, 6.87, 13.37], [3.43, 10.3, 13.37], [3.43, 6.87, 14.24], [2.2, 8.1, 15.36], [-2.2, 5.64, 15.36], [1.23, 11.53, 15.55], [-1.23, 2.2, 15.55], [0.0, 10.3, 16.67], [0.0, 6.87, 17.54], [3.43, 10.3, 17.54], [3.43, 6.87, 18.4], [2.2, 8.1, 19.52], [-2.2, 5.64, 19.52], [1.23, 11.53, 19.71], [-1.23, 2.2, 19.71], [0.0, 10.3, 20.84], [0.0, 6.87, 21.7], [3.43, 10.3, 21.7], [3.43, 6.87, 22.53], [2.19, 8.12, 23.64], [-2.18, 5.62, 23.63], [1.23, 11.55, 23.95], [-1.23, 2.18, 23.95], [-0.01, 10.31, 25.06], [0.01, 6.87, 25.89], [-3.43, 3.44, 25.89], [3.37, 6.9, 26.52], [2.18, 8.14, 27.7], [-2.15, 5.59, 27.7], [-1.47, 9.56, 53.16], [1.28, 10.95, 52.38], [2.65, 8.2, 50.09], [1.28, 10.94, 49.35], [0.59, 8.88, 46.76], [3.34, 10.26, 46.05], [0.59, 8.88, 43.7], [3.34, 10.26, 42.99], [-1.47, 9.57, 40.43], [1.28, 10.94, 39.71], [2.65, 8.2, 37.37], [1.28, 10.94, 36.66], [0.6, 8.86, 34.11], [3.34, 10.26, 33.39], [0.66, 8.86, 31.07], [3.35, 10.27, 30.34], [-2.84, 5.44, 53.16], [-0.1, 6.82, 52.38], [1.28, 4.08, 50.09], [-0.09, 6.82, 49.35], [-0.78, 4.76, 46.76], [1.97, 6.14, 46.05], [-0.78, 4.76, 43.7], [1.97, 6.13, 42.99], [-2.84, 5.45, 40.43], [-0.1, 6.82, 39.71], [1.28, 4.08, 37.37], [-0.09, 6.82, 36.66], [-0.78, 4.77, 34.12], [1.98, 6.14, 33.41], [-0.83, 4.78, 31.09], [2.0, 6.13, 30.27], [2.65, 8.19, 53.16], [-1.47, 2.7, 52.38], [6.77, 6.83, 50.09], [-1.47, 2.7, 49.35], [4.71, 7.51, 46.76], [0.59, 2.01, 46.05], [4.71, 7.51, 43.7], [0.59, 2.01, 42.99], [2.65, 8.19, 40.43], [-1.47, 2.7, 39.71], [6.77, 6.82, 37.37], [-1.47, 2.7, 36.66], [4.71, 7.5, 34.1], [0.6, 2.02, 33.3], [4.72, 7.47, 31.07], [0.61, 2.05, 30.31], [1.28, 4.07, 53.16], [4.02, 5.45, 52.38], [-1.47, 9.57, 50.09], [4.03, 5.45, 49.35], [3.34, 3.39, 46.76], [-0.78, 11.63, 46.05], [3.34, 3.39, 43.7], [-0.78, 11.63, 42.99], [1.28, 4.07, 40.43], [4.03, 5.45, 39.71], [-1.47, 9.57, 37.37], [4.03, 5.45, 36.66], [3.33, 3.39, 34.12], [-0.79, 11.61, 33.31], [3.33, 3.39, 31.07], [-0.79, 11.59, 30.33], [6.77, 6.82, 53.16], [-4.22, 8.2, 52.38], [-2.84, 5.45, 50.09], [-4.21, 8.19, 49.35], [-4.9, 6.13, 46.76], [-2.16, 7.51, 46.05], [-4.9, 6.14, 43.7], [-2.16, 7.51, 42.99], [6.77, 6.82, 40.43], [-4.22, 8.2, 39.71], [-2.84, 5.45, 37.37], [-4.22, 8.19, 36.66], [-4.91, 6.14, 34.11], [-2.17, 7.5, 33.44], [-4.93, 6.18, 31.07], [-2.19, 7.51, 30.32]], "largest_force_eV_per_A": 0.018}, "notes_on_the_results": {"warnings": ["BaS₃'s bare levels, and so the dipole, are those of its partly filled plane, and may be far from a real surface's. So may the line-up, where the crystals hardly bond."]}, "run_times": ["structure search with the learned potential PET-MAD and D3 (160 atoms): 241 s on 16 vCPUs (Intel Xeon).", "r²SCAN+rVV10 potentials and edges of a bulk crystal in our DFT code, 2 runs (4 to 8 atoms): 7 to 10 s each on 16 vCPUs (AMD EPYC, Intel Xeon).", "HSE06 band edges of a bulk crystal in our DFT code, 2 runs (4 to 8 atoms): 8 to 15 s each on 16 vCPUs (AMD EPYC, Intel Xeon).", "r²SCAN+rVV10 relaxation of a slab in our DFT code, 3 runs (80 to 160 atoms): 56 to 280 s each on 16 vCPUs (AMD EPYC, Intel Xeon).", "r²SCAN+rVV10 single point of a slab in our DFT code, 3 runs (80 to 160 atoms): 20 to 101 s each on 16 vCPUs (AMD EPYC)."]}